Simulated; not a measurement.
{"formula": "YTiGe4", "space_group": "Amm2", "property": "plasma frequency and Fermi velocity", "method": {"name": "r²SCAN", "program": "The DFT code and BoltzTraP2 26.3.1", "known_error": "In our tests on 28 metals, its plasma frequencies missed the measured ones by 13% in the median and were mostly too high, most of all in the magnets Fe and FeSn, at 1.7 and 2.6 times the measured."}, "notes": ["BoltzTraP2 interpolated the bands from 2008 irreducible k-points. The sums over the Fermi surface are at 300 K, without spin–orbit coupling. The plasma frequency is Drude's, unscreened. All electrons are taken to have one mean free path λ, which isn't calculated. Correlations that make electrons heavier are left out."], "structure": {"cell": {"a": 3.767, "b": 3.794, "c": 15.678}, "sites": [["Y", "2a", 0, 0, 0], ["Ti", "2b", 0.5, 0, 0.215], ["Ge", "2a", 0, 0, 0.3488], ["Ge", "2a", 0, 0, 0.6775], ["Ge", "2b", 0.5, 0, 0.5722], ["Ge", "2b", 0.5, 0, 0.8469]], "relaxed_in": "r²SCAN", "starting_structure": "a guess, made by putting other elements into a structure that a learned potential had relaxed, and scaling its cell"}, "values": {"plasma_frequency_eV": 3.71, "rms_fermi_velocity_1e5_m_per_s": 5.67, "resistivity_times_mean_free_path_1e-16_ohm_m2": 22.4, "lowest_plasma_frequency_eV": 1.91, "highest_plasma_frequency_eV": 4.44, "resistivity_times_mean_free_path_along_best_axis_1e-16_ohm_m2": 16.9, "resistivity_times_mean_free_path_along_worst_axis_1e-16_ohm_m2": 61.0}, "ground_state": {"method": "r²SCAN", "program": "dft", "energy_above_hull_meV_per_atom": 46, "magnetic_order": "none"}, "notes_on_the_results": {"notes": ["The plasma frequency is 4.44 eV along b, 4.22 along a and 1.91 along c, with a root mean square of 3.71. On their own k-mesh, these sums have 0.31 states per eV and atom at the Fermi level.", "The resistivity times λ is 16.9 × 10⁻¹⁶ Ω m² along a, 17.2 along b and 61.0 along c, with a harmonic mean of 22.4."]}, "run_times": {"this_property": ["r²SCAN single point with band energies (6 atoms, 432 k-points, bands at 128 k-points): 20 s on 4 vCPUs (AMD EPYC).", "r²SCAN single point with band energies, 6 runs (6 atoms, 432 k-points): from 7 s (bands at 290 k-points) to 28 s (bands at 2,008 k-points) on 16 vCPUs (AMD EPYC), summing to 95 s.", "BoltzTraP2, band interpolation and Boltzmann transport, 4 runs (6 atoms, 4 bands): from 4 s (128 irreducible k-points) to 26 s (2,008 irreducible k-points) on 4 vCPUs (AMD EPYC), summing to 39 s.", "Together these used 29 vCPU-minutes."]}}